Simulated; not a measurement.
{"property": "how strain changes a point defect's energies", "host": "α-Al2O3", "formula": "Al2O3", "defect": "N on a site of O paired with Zr on a site of Al", "symbol": "N_O–Zr_Al", "method": "Plane-wave PAW DFT, in a supercell of 190 sites with one k-point away from Γ, Gaussian smearing of 0.01 eV and no symmetry, at 0 K and without vibrations, dispersion or spin–orbit coupling. Each charge starts from its own lowest site, structure and spin, which a search of many sites, rebonded shapes and random moves had found in r²SCAN and HSE06, without strain and with an older build. HSE06 relaxed the atoms to 0.005 eV/Å without strain, and to 0.01 at each strain of the series. DD-r²SCAN and r²SCAN each moved the atoms again, without strain. Each method has its own lattice and elastic constants, and its cutoff's middle is 510 eV in HSE06, 570 eV in DD-r²SCAN and 570 eV in r²SCAN. DD-r²SCAN is a dielectric-dependent global hybrid on r²SCAN, whose 32.2% of exact exchange is the inverse of r²SCAN's optical permittivity. G₀W₀ gives only the slope of the host's gap, on r²SCAN's orbitals and lattice and among 4×4×4 k-points. Each relaxed cell was searched for lower electronic states, with an open shell's net spin held. A strained one starts from the unstrained structure and magnetic order, so another form may come lower under strain. Dipoles come from the stress less the perfect supercell's, averaged over the defect's own symmetry. Charged formation energies have Kumagai and Oba's correction, with r²SCAN's static permittivity and its slope in the strain. Their dipoles take the band edge's own slope, in place of the program's estimated offset.", "known_error": "Against measurements, and as a share of their mean size, HSE06 missed the volumes of 12 dopants in Si, Ge, GaAs and diamond by 20% on average, the pressure shifts of 16 levels in Si, Ge, GaAs and InP by 19%, and the traceless dipoles of 6 defects in Si and diamond by 26%, with every clear sign right. Most of those levels' shifts are largely the band's own. No other host was checked, and so no oxide or nitride.", "definitions": "Strain and stress are positive in tension. The conventional cell's a lies along x and its b in the plane of x and y, and tensors are listed as xx, yy, zz, yz, xz and xy. The elastic dipole is minus the formation energy's slope in the strain, with the atoms' chemical potentials fixed. The relaxation volume is that energy's slope in the pressure, where 1 Å³ is 6.24 meV/GPa. It's the crystal's change of volume at a fixed number of sites. An atom's listed neighbours are only its nearest, and may leave out bonds that are over about a tenth longer. A charged defect's values depend on where its electrons go, and have the Fermi level tied to the valence band's top unless they name the conduction band. Where a strain splits either edge, dipoles and slopes take its mean, while the series takes the highest valence state and the lowest conduction one. Under biaxial strain the crystal is a film on the named plane with a free face, and under uniaxial stress a bar along the named direction with free sides, both by linear elasticity. Slopes are for the printed orientation under each equivalent plane or direction. The series takes at each sign the one that lowers the energy most, as if the defect could turn. Each charge is oriented and turned by itself, so the difference of two charges' printed slopes needn't be a level's. The values hold only for the printed form and its copies under the host's symmetry. Any form on an unlike site or along an unlike bond wasn't strained, though it can lie close in energy and have slopes of the other sign.", "notes": ["By the search it can also take the charge -2, +2 and +4, at which it wasn't strained.", "All the methods share a supercell and k-point that needn't have the host's symmetry. Where an unpaired electron has nearly equal orbitals to choose from, that can pick one or turn the dipole."], "host_crystal": {"space_group": "R-3c", "a_b_c_Å": {"HSE06": [4.753, 4.753, 12.98], "DD-r²SCAN": [4.719, 4.719, 12.89], "r²SCAN": [4.759, 4.759, 12.996]}, "volume_per_atom_Å3": {"HSE06": 8.46, "DD-r²SCAN": 8.29, "r²SCAN": 8.5}, "bulk_modulus_GPa": {"HSE06": 258, "DD-r²SCAN": 277, "r²SCAN": 255}, "elastic_constants_in_HSE06_GPa": {"C11": 500, "C12": 166, "C13": 121, "C14": 21, "C24": -21, "C33": 503, "C44": 150, "C56": 21, "C66": 167}, "band_gap_eV": {"HSE06": 8.17, "DD-r²SCAN": 10.51, "r²SCAN": 7.15}, "gap_under_pressure_meV_per_GPa": {"HSE06": 51.3, "DD-r²SCAN": 50.2, "r²SCAN": 49.6, "G₀W₀": 56.8}, "dipole_to_add_per_unit_charge_for_the_conduction_band_in_HSE06_eV": [17.6, 17.6, 5.3, 0.0, 0.0, 0.0]}, "states": [{"charge": 1, "net_spin_μB": 1, "structure_in_HSE06": {"point_group_within_0.04_Å": "1", "in_words": "One Zr has 5 O at 1.97 to 2.17 Å, 1 N at 2.17 Å and 1 Al at 2.84 Å, and lies on a site of Al, which in the perfect crystal has 6 neighbours at a mean 1.91 Å. One N has 3 Al at 1.91 to 2.05 Å and 1 Zr at 2.17 Å, and lies on a site of O, which in the perfect crystal has 4 neighbours at a mean 1.91 Å. The largest moments, in μB, are 0.69 on N.", "nearest_atoms_Å": ["N -0.38 -0.67 0.76", "Zr 0.38 0.67 -0.76", "Al -2.10 -0.71 1.59", "Al 0.34 -2.20 -0.16", "O 1.34 2.23 -1.50", "O 1.17 -0.96 -1.53", "O -1.47 0.78 -1.47", "Al 0.30 0.74 2.08", "O 1.86 0.76 0.74", "O -0.45 1.99 0.74"]}, "Bader_charges_and_volumes_in_HSE06": "Zr +2.67 e and 9.3 Å³; N -1.62 e and 12.7 Å³; the perfect host's Al +2.59 e and 3.1 Å³; the perfect host's O -1.72 e and 12.0 Å³", "elastic_dipole_eV": {"HSE06": [18.3, 19.5, 22.1, 1.7, -2.6, 0.7], "DD-r²SCAN": [20.0, 21.4, 23.3, 1.8, -2.8, 0.8], "r²SCAN": [18.6, 19.7, 22.0, 1.7, -2.4, 0.5]}, "relaxation_volume_Å3": {"HSE06": 12.5, "DD-r²SCAN": 12.5, "r²SCAN": 12.6}, "relaxation_volume_with_the_Fermi_level_at_the_conduction_band_Å3": {"HSE06": 20.7, "DD-r²SCAN": 20.6, "r²SCAN": 20.6}, "slopes_of_the_formation_energy": {"meV_per_%_of_biaxial_strain": {"(0 0 1)": {"HSE06": -271, "DD-r²SCAN": -301, "r²SCAN": -280}}, "meV_per_%_of_strain_under_uniaxial_stress": {"[1 0 0]": {"HSE06": -85, "DD-r²SCAN": -94, "r²SCAN": -89}, "[0 1 0]": {"HSE06": -89, "DD-r²SCAN": -99, "r²SCAN": -94}, "[1 1 0]": {"HSE06": -112, "DD-r²SCAN": -126, "r²SCAN": -113}}}}, {"charge": 0, "net_spin_μB": 0, "structure_in_HSE06": {"point_group_within_0.1_Å": "1", "in_words": "One Zr has 1 N at 1.91 Å, 2 O at 2.00 Å and 3 O at 2.16 to 2.22 Å, and lies 0.18 Å from a site of Al, which in the perfect crystal has 6 neighbours at a mean 1.91 Å. One N has 3 Al at 1.84 to 1.93 Å and 1 Zr at 1.91 Å, and lies 0.17 Å from a site of O, which in the perfect crystal has 4 neighbours at a mean 1.91 Å.", "nearest_atoms_Å": ["Zr -0.89 0.07 -0.34", "N 0.89 -0.07 0.34", "Al 1.49 1.45 1.18", "Al 1.48 -1.29 1.65", "Al 1.50 -1.32 -0.99", "O -1.76 1.72 0.36", "O -1.94 -1.49 0.36", "O -0.23 1.40 -1.90", "O -0.17 -1.23 -1.91", "O -2.45 0.01 -1.92"]}, "Bader_charges_and_volumes_in_HSE06": "Zr +2.59 e and 9.5 Å³; N -2.12 e and 12.6 Å³", "elastic_dipole_eV": {"HSE06": [20.7, 21.5, 16.8, 0.0, 1.1, 0.2], "DD-r²SCAN": [22.4, 23.5, 17.9, 0.0, 1.1, 0.3], "r²SCAN": [20.9, 21.9, 16.6, 0.0, 1.1, 0.2]}, "relaxation_volume_Å3": {"HSE06": 12.2, "DD-r²SCAN": 12.3, "r²SCAN": 12.3}, "slopes_of_the_formation_energy": {"meV_per_%_of_biaxial_strain": {"(0 0 1)": {"HSE06": -342, "DD-r²SCAN": -373, "r²SCAN": -349}}, "meV_per_%_of_strain_under_uniaxial_stress": {"[1 0 0]": {"HSE06": -114, "DD-r²SCAN": -124, "r²SCAN": -117}, "[0 1 0]": {"HSE06": -121, "DD-r²SCAN": -134, "r²SCAN": -125}, "[1 1 0]": {"HSE06": -123, "DD-r²SCAN": -137, "r²SCAN": -127}}}}, {"charge": -1, "net_spin_μB": 1, "structure_in_HSE06": {"point_group_within_0.04_Å": "1", "in_words": "One N has 3 Al at 1.82 to 1.92 Å and 1 Zr at 2.06 Å, and lies on a site of O, which in the perfect crystal has 4 neighbours at a mean 1.91 Å. One Zr has 1 N at 2.06 Å, 5 O at 2.07 to 2.22 Å and 4 Al at 2.73 to 2.90 Å, and lies on a site of Al, which in the perfect crystal has 6 neighbours at a mean 1.91 Å. The largest moments, in μB, are 0.68 on Zr.", "nearest_atoms_Å": ["N -0.39 0.61 0.73", "Zr 0.39 -0.61 -0.73", "Al 0.38 2.08 1.49", "Al -2.02 0.74 -0.13", "Al 0.37 -0.61 2.00", "O 1.22 -2.33 -1.53", "O 1.47 0.97 -1.56", "O -1.52 -0.52 -1.57", "O 1.99 -0.60 0.76", "O -0.36 -2.06 0.77", "Al 2.81 0.77 -0.16", "Al 0.39 -3.45 -0.14"]}, "Bader_charges_and_volumes_in_HSE06": "N -2.25 e and 13.6 Å³; Zr +2.12 e and 11.0 Å³", "elastic_dipole_eV": {"HSE06": [30.3, 28.5, 14.7, -1.4, 0.4, 1.7], "DD-r²SCAN": [32.6, 30.9, 16.0, -1.5, 0.5, 1.7], "r²SCAN": [30.7, 28.6, 14.2, -1.4, 0.4, 1.8]}, "relaxation_volume_Å3": {"HSE06": 15.0, "DD-r²SCAN": 15.1, "r²SCAN": 15.1}, "relaxation_volume_with_the_Fermi_level_at_the_conduction_band_Å3": {"HSE06": 6.8, "DD-r²SCAN": 7.1, "r²SCAN": 7.2}, "slopes_of_the_formation_energy": {"meV_per_%_of_biaxial_strain": {"(0 0 1)": {"HSE06": -517, "DD-r²SCAN": -558, "r²SCAN": -526}}, "meV_per_%_of_strain_under_uniaxial_stress": {"[1 0 0]": {"HSE06": -195, "DD-r²SCAN": -210, "r²SCAN": -202}, "[0 1 0]": {"HSE06": -156, "DD-r²SCAN": -172, "r²SCAN": -158}, "[1 1 0]": {"HSE06": -192, "DD-r²SCAN": -208, "r²SCAN": -196}}}}], "levels": [{"transition": "(+1/0)", "notes": ["These charges' lowest forms are different centres, on unlike sites, along unlike axes or with their parts exchanged. So this level and its shifts hold only if the defect can move from one to the other."], "above_the_valence_band_eV": {"HSE06": 2.13, "DD-r²SCAN": 3.3, "r²SCAN": 1.41}, "growth_of_its_distance_from_the_valence_band_meV_per_GPa": {"HSE06": -2, "DD-r²SCAN": -2, "r²SCAN": -2}, "growth_of_its_distance_from_the_conduction_band_meV_per_GPa": {"HSE06": 53, "DD-r²SCAN": 52, "r²SCAN": 52}}, {"transition": "(0/-1)", "notes": ["These charges' lowest forms are different centres, on unlike sites, along unlike axes or with their parts exchanged. So this level and its shifts hold only if the defect can move from one to the other."], "above_the_valence_band_eV": {"HSE06": 6.92, "DD-r²SCAN": 8.02, "r²SCAN": 6.19}, "growth_of_its_distance_from_the_valence_band_meV_per_GPa": {"HSE06": 18, "DD-r²SCAN": 18, "r²SCAN": 18}, "growth_of_its_distance_from_the_conduction_band_meV_per_GPa": {"HSE06": 33, "DD-r²SCAN": 32, "r²SCAN": 32}}], "agreement_of_the_methods": "Each of the defect's volumes and slopes has 3 methods. Of the 20 that aren't close to zero, they agree on every sign, and their range is a median 7% of the largest size. They agree on the order of the charges' volumes.", "series_in_HSE06": {"hydrostatic_pressure": {"volume_change_%": [-1.5, 0.0, 1.5], "pressure_GPa": [3.99, 0.0, -3.74], "band_gap_eV": [8.369, 8.17, 7.973], "charge_+1": {"change_in_formation_energy_meV": [304, 0, -295], "the_same_at_the_conduction_band_meV": [503, 0, -492], "mean_distance_from_Zr_to_its_5_nearest_O_Å": [2.035, 2.041, 2.047], "mean_distance_from_N_to_its_3_nearest_Al_Å": [1.947, 1.958, 1.969]}, "charge_0": {"change_in_formation_energy_meV": [298, 0, -289], "mean_distance_from_Zr_to_its_1_nearest_N_Å": [1.899, 1.906, 1.914], "mean_distance_from_N_to_its_3_nearest_Al_Å": [1.878, 1.887, 1.897]}, "charge_-1": {"change_in_formation_energy_meV": [367, 0, -358], "mean_distance_from_N_to_its_3_nearest_Al_Å": [1.854, 1.862, 1.871], "mean_distance_from_Zr_to_its_1_nearest_N_Å": [2.056, 2.062, 2.067]}, "(+1/0)_between_different_centres_above_the_valence_band_eV": [2.123, 2.129, 2.135], "(0/-1)_between_different_centres_above_the_valence_band_eV": [6.992, 6.922, 6.853]}, "biaxial_strain_on_(0 0 1)": {"strain_%": [-2.0, -1.0, 0.0, 1.0, 2.0], "stress_GPa": [-13.01, -6.29, 0.0, 5.88, 11.37], "volume_change_per_unit_strain": 1.52, "band_gap_eV": [8.594, 8.408, 8.17, 7.843, 7.519], "rise_of_the_valence_top_beyond_its_mean_slope_meV": [222, 88, 0, -2, -6], "charge_+1": {"change_in_formation_energy_meV": [779, 362, 0, -268, -531], "the_same_at_the_conduction_band_meV": [1203, 600, 0, -595, -1182], "mean_distance_from_Zr_to_its_5_nearest_O_Å": [2.023, 2.032, 2.041, 2.05, 2.059], "mean_distance_from_N_to_its_3_nearest_Al_Å": [1.935, 1.947, 1.958, 1.97, 1.982]}, "charge_0": {"change_in_formation_energy_meV": [709, 348, 0, -335, -658], "mean_distance_from_Zr_to_its_1_nearest_N_Å": [1.89, 1.898, 1.906, 1.915, 1.924], "mean_distance_from_N_to_its_3_nearest_Al_Å": [1.872, 1.88, 1.887, 1.895, 1.903]}, "charge_-1": {"change_in_formation_energy_meV": [825, 433, 0, -512, -1013], "mean_distance_from_N_to_its_3_nearest_Al_Å": [1.846, 1.854, 1.862, 1.871, 1.879], "mean_distance_from_Zr_to_its_1_nearest_N_Å": [2.041, 2.051, 2.062, 2.072, 2.081]}, "(+1/0)_between_different_centres_above_the_valence_band_eV": [2.059, 2.115, 2.129, 2.062, 2.002], "(0/-1)_between_different_centres_above_the_valence_band_eV": [7.039, 7.008, 6.922, 6.746, 6.567]}, "uniaxial_stress_along_[1 0 0]_unless_another_is_named": {"strain_%": [-1.0, 0.0, 1.0], "stress_GPa": [-4.3, 0.0, 4.23], "volume_change_per_unit_strain": 0.53, "band_gap_eV": [8.242, 8.17, 8.053], "rise_of_the_valence_top_beyond_its_mean_slope_meV": [40, 0, 0], "charge_+1": {"direction": ["[1 0 0]", null, "[1 1 0]"], "change_in_formation_energy_meV": [123, 0, -113], "the_same_at_the_conduction_band_meV": [195, 0, -230], "mean_distance_from_Zr_to_its_5_nearest_O_Å": [2.039, 2.041, 2.043], "mean_distance_from_N_to_its_3_nearest_Al_Å": [1.957, 1.958, 1.963]}, "charge_0": {"direction": ["[1 0 0]", null, "[1 1 0]"], "change_in_formation_energy_meV": [114, 0, -124], "mean_distance_from_Zr_to_its_1_nearest_N_Å": [1.901, 1.906, 1.909], "mean_distance_from_N_to_its_3_nearest_Al_Å": [1.889, 1.887, 1.892]}, "charge_-1": {"direction": ["[0 1 0]", null, "[1 0 0]"], "change_in_formation_energy_meV": [116, 0, -198], "mean_distance_from_N_to_its_3_nearest_Al_Å": [1.859, 1.862, 1.867], "mean_distance_from_Zr_to_its_1_nearest_N_Å": [2.055, 2.062, 2.059]}, "(+1/0)_between_different_centres_above_the_valence_band_eV": [2.12, 2.129, 2.119], "(0/-1)_between_different_centres_above_the_valence_band_eV": [6.925, 6.922, 6.848]}}, "run_times": ["HSE06 relaxation and search for lower states of the perfect supercell, in the DFT code (190 atoms): 35 s on one H200.", "HSE06 relaxation and search for lower states, in the DFT code, 3 runs (190 atoms): 27 to 36 s each on one H100.", "HSE06 relaxations and searches for lower states under strain of the perfect supercell, in the DFT code (190 atoms): 43 s on one H100.", "HSE06 relaxations and searches for lower states under strain of the perfect supercell, in the DFT code, 4 runs (190 atoms): 38 to 74 s each on one H200.", "HSE06 relaxations and searches for lower states under strain, in the DFT code, 3 runs (190 atoms): 152 to 234 s each on one H100.", "DD-r²SCAN relaxation and search for lower states of the perfect supercell, in the DFT code (190 atoms): 36 s on one H200.", "DD-r²SCAN relaxation and search for lower states, in the DFT code, 3 runs (190 atoms): 48 to 52 s each on one H100.", "r²SCAN relaxation and search for lower states of the perfect supercell, in the DFT code (190 atoms): 118 s on 8 vCPUs (AMD EPYC).", "r²SCAN relaxation and search for lower states, in the DFT code, 3 runs (190 atoms): 233 to 267 s each on 8 vCPUs (AMD EPYC 9755)."]}